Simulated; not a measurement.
{"formula": "La6Ni3Sn14", "space_group": "Pmm2", "property": "orbital make-up of the electronic states", "method": {"name": "r²SCAN, with Löwdin's projections of the states", "program": "our DFT code", "known_error": "In our tests on 61 crystals, our DFT code and VASP agreed within 0.05 eV on a centre and 1 point on a share nine times in ten, but another choice of orbitals often changes a share by 10 to 60% of itself, and typically moves a centre by 0.1 eV, or by 0.3 for an early metal's d and 0.7 for a metal's p."}, "notes": ["Our DFT code projects the states on free atoms' orbitals, made orthogonal by Löwdin's method, and our own script averages over energy, so counts and shares are approximate.", "A shell's centre is the mean energy of the middle 80% of its filled states, over all its element's atoms, and its marks are the means around their 10% and 90% points. Its count includes its share of the bonds, so a formally empty shell has one too.", "Energies are from the Fermi level, and states are counted down to −12 eV, or −17 for La 5d, Sn 5s and Sn 5p. A shell may have gaps between its marks, so its centre is a mean and needn't be a level. Weight in a distant band can pull a mark far out, and the centre too.", "Densities of states are of both spins, and are converged to about 5%, except beside narrow peaks and in dips. Those at the Fermi level are averaged over about 0.1 eV, so beside a steep edge they take in its tail.", "The rest of the states lies in shells that aren't named, such as most elements' outer s, or in no orbital, as between the atoms. Most metals' empty p shells aren't projected on, so their neighbours' counts and shares take in part of that weight.", "The d shell of La is wide enough to take in part of the neighbours' states, so its weight in the filled states and at the Fermi level can be too high.", "The f shell of La is empty in the free atom, so its count is mixed in from other states, and its weight in the filled states and at the Fermi level depends much on the projection.", "These states are calculated without spin–orbit coupling, which would split Sn 5p."], "values": {"filled_shells": {"La 5d": {"electrons_per_atom": 2.3, "centre_eV": -2.38, "lower_mark_eV": -7.3, "upper_mark_eV": -0.4}, "La 4f": {"electrons_per_atom": 0.2, "centre_eV": -1.41, "lower_mark_eV": -4.8, "upper_mark_eV": -0.2}, "Ni 3d": {"electrons_per_atom": 8.9, "centre_eV": -2.09, "lower_mark_eV": -3.1, "upper_mark_eV": -1.0}, "Sn 5s": {"electrons_per_atom": 1.4, "centre_eV": -7.33, "lower_mark_eV": -9.4, "upper_mark_eV": -3.4}, "Sn 5p": {"electrons_per_atom": 2.6, "centre_eV": -2.68, "lower_mark_eV": -6.5, "upper_mark_eV": -0.8}}, "states_at_the_fermi_level_per_eV_per_atom": 0.38, "mean_states_per_eV_per_atom_in_ranges_from_the_fermi_level": {"−1.5 to 0 eV": 0.63, "−0.3 to 0 eV": 0.42, "0 to 0.3 eV": 0.35, "0 to 1.5 eV": 0.57}, "shares_at_the_fermi_level_percent": {"Sn 5p": 41, "La 5d": 28, "Ni 3d": 13, "Sn 5s": 8, "La 4f": 7, "the rest": 4}, "states_at_the_fermi_level_per_eV_per_atom_of_its_element": {"La 5d": 0.41, "La 4f": 0.096, "Ni 3d": 0.37, "Sn 5s": 0.048, "Sn 5p": 0.26}}, "structure": {"cell": {"a": 4.592, "b": 4.64, "c": 27.792}, "sites": [["La", "1a", 0, 0, 0], ["La", "1a", 0, 0, 0.3689], ["La", "1b", 0, 0.5, 0.6843], ["La", "1c", 0.5, 0, 0.4998], ["La", "1c", 0.5, 0, 0.8689], ["La", "1d", 0.5, 0.5, 0.1826], ["Ni", "1b", 0, 0.5, 0.5563], ["Ni", "1b", 0, 0.5, 0.8126], ["Ni", "1d", 0.5, 0.5, 0.0564], ["Sn", "1a", 0, 0, 0.1895], ["Sn", "1a", 0, 0, 0.5944], ["Sn", "1a", 0, 0, 0.7743], ["Sn", "1b", 0, 0.5, 0.0946], ["Sn", "1b", 0, 0.5, 0.2777], ["Sn", "1b", 0, 0.5, 0.4656], ["Sn", "1b", 0, 0.5, 0.9029], ["Sn", "1c", 0.5, 0, 0.0945], ["Sn", "1c", 0.5, 0, 0.2769], ["Sn", "1c", 0.5, 0, 0.6841], ["Sn", "1d", 0.5, 0.5, 0.3994], ["Sn", "1d", 0.5, 0.5, 0.5945], ["Sn", "1d", 0.5, 0.5, 0.7741], ["Sn", "1d", 0.5, 0.5, 0.9662]], "relaxed_in": "r²SCAN", "starting_structure": "a guess, made by putting other elements into another crystal's structure, and relaxing or resizing it with learned potentials"}, "ground_state": {"method": "r²SCAN", "program": "our DFT code", "energy_above_hull_meV_per_atom": 6, "magnetic_order": "none"}, "notes_on_the_results": {"notes": ["Within 1.5 eV of the Fermi level the density of states, per eV and atom and averaged over about 0.1 eV, is highest (1.01) at the upper end of that range. Within 1.5 eV of the Fermi level it is lowest (0.30) at +0.30 eV."]}, "run_times": {"this_property": ["Our DFT code, r²SCAN single point with density of states (23 atoms, 192 k-points, 588-point k-mesh for the density of states): 3.7 min on 16 vCPUs (AMD EPYC)."]}}